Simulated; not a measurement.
{"material": "Pnma LaBO₃(011) on Pna2₁ BeSiN₂(100)", "family": "junctions of semiconductors and insulators", "design": {"substrate": "BeSiN2", "film": "LaBO3", "fit": 1}, "method": "One abrupt interface between two stoichiometric slabs in vacuum, at 0 K, with the film strained to the substrate. Indices are on the axes of each space group's standard setting. Each crystal was relaxed beforehand in r²SCAN+rVV10 in VASP. The learned potential PET-MAD ranked its faces and endings, and with D3 chose the arrangement, and but for magnetic metals and some other magnets set the film's thinning and inner displacements and each slab's far face, which DFT holds as they are. r²SCAN+rVV10 in our DFT code (PAW, 480 eV, dipole correction) relaxed up to 6 Å on each side of the interface, and the same atoms of each slab alone, for up to three pairs of endings. The values are those of the pair with the highest work of separation less the cost of its two cuts, which is the potential's less what the bare slabs gain in DFT. Band edges are those of the unstrained bulk crystals in HSE06, plus any spin–orbit shift from r²SCAN in VASP, lined up by the atoms' potentials in each slab's middle, and followed to the interface along any field there.", "check_against_measurements": {"summary": "The valence offsets were compared with published measurements on 103 pairs, whatever face was measured, and the conduction offsets on 40, many of them derived from measured gaps. They were 0.91 and 0.93 eV off (root mean square). Half of the valence offsets were within 0.38 eV, but 19 missed by over 1 eV, and the worst by 3.9 eV. Sorted afterwards, those with a face that is said to be made neutral by a partly filled plane, or with a warning of a field, did no better than predicting no change, and those with a gap of over 6 eV were about 1.2 eV off. The work and the dipole are unchecked. About a fifth of the library was added after this comparison: most of its magnets, ordered alloys and semimetals, every crystal of over 24 atoms, and those with Pr, Nd or a noble gas.", "properties": {"valence offset": {"bar": "missed, with a mean error in a change of 0.92 eV, against a bar of 0.35 and 1.76 for predicting no change", "least_change_taken_as_resolved": "0.95 eV"}, "conduction offset": {"bar": "missed, with a mean error in a change of 0.70 eV, against a bar of 0.35 and 1.42 for predicting no change", "least_change_taken_as_resolved": "0.95 eV"}}}, "warnings": ["Nothing tests how far the two crystals would react in time, or whether this interface could be grown. Other faces, endings or oxygen contents can give very different values."], "caution": "Some of these results are doubtful; see the notes after them.", "substrate": {"formula": "BeSiN2", "space_group": "Pna2_1", "lattice_lengths_A": [4.969, 5.739, 4.672], "face": "(100)", "cells_in_the_ending": 1, "outer_planes_before_relaxing": "BeSiN₂, BeSiN₂ at 0.8 Å, BeSiN₂ at 2.5 Å", "on_the_relaxed_bare_face": "each element's outermost atom lies at a depth of 0.0 Å for N, 0.2 Å for Be and 0.2 Å for Si", "hse06_gap_eV": 6.5, "r2scan_rvv10_gap_without_spin_orbit_coupling_eV": 5.76, "spin_orbit_coupling_included": false, "bare_ionisation_energy_eV": 7.56, "bare_electron_affinity_eV": 1.06}, "film": {"formula": "LaBO3", "space_group": "Pnma", "lattice_lengths_A": [5.806, 5.108, 8.235], "face": "(011)", "cells_in_the_ending": 1, "outer_planes_before_relaxing": "La₂O₂, O₄ at 0.7 Å, B₄ at 1.5 Å, O₄ at 2.2 Å", "on_the_relaxed_bare_face": "each element's outermost atom lies at a depth of 0.0 Å for O, 0.1 Å for La and 1.2 Å for B", "note": "The lattice lengths are the unstrained crystal's, and the bare levels the strained film's.", "hse06_gap_eV": 6.73, "r2scan_rvv10_gap_without_spin_orbit_coupling_eV": 5.33, "spin_orbit_coupling_included": true, "bare_ionisation_energy_eV": 5.64, "bare_electron_affinity_eV": -1.09}, "fit": "1 cell of LaBO₃(011) on 2 of BeSiN₂(100), with [100] along [010], in 53.6 Å² and 212 atoms; the film is strained by −1.2% and −3.6% in the plane and +1.9% along its normal", "values": {"valence_offset_eV": -1.41, "conduction_offset_eV": -1.18, "work_of_separation_J_per_m2": 2.26, "shortest_distance_across_A": 1.69, "interface_dipole_eV": -3.33, "alignment": "staggered (type II), with the lower conduction edge in LaBO₃ and the higher valence edge in BeSiN₂"}, "standard_errors": {}, "definitions": {"valence_offset_eV": "The film's valence edge less the substrate's.", "conduction_offset_eV": "The film's conduction edge less the substrate's.", "work_of_separation_J_per_m2": "The energy to part the interface into two relaxed slabs, with the film still strained.", "shortest_distance_across_A": "The shortest distance between an atom of the substrate and one of the film.", "interface_dipole_eV": "How far joining raises the film's levels against the substrate's, from where a common vacuum level puts them."}, "search": ["the learned potential PET-MAD, with D3's dispersion, relaxed 32 placings, and has a work of separation of 2.33 J/m² for this one", "BeSiN₂ ends, before relaxing and in one cell of its face, in BeSiN₂, BeSiN₂ at 0.8 Å, BeSiN₂ at 2.5 Å", "LaBO₃ ends, before relaxing and in one cell of its face, in La₂O₂, O₄ at 0.7 Å, B₄ at 1.5 Å, O₄ at 2.2 Å"], "other_endings": [], "bonding": "shortest distance across 1.69 Å (O–Si, the film's atom first); contacts within 1.17 times their covalent radii and 0.7 Å of both atoms' shortest: O–Si 3.7 per nm² at 1.69–1.72 Å, La–N 7.5 per nm² at 2.42–2.69 Å, La–Be 3.7 per nm² at 2.86–2.91 Å", "structure": {"cell_A": [[0.0, 5.739, 0.0], [-9.344, 0.0, 0.0], [0.0, 0.0, 51.2]], "symbols": "N Si Be N N Be Si N Si N Be N N Be Si N Si N Be N N Be Si N N Si Be N N Be Si N Si N Be N N Be Si N Si N Be N N Be Si N Si N Be N N Be Si N N Si Be N N Be Si N Si N Be N N Be Si N Si N Be N N Be Si N N Si Be N N Be Si N Si N Be N N Be Si N Si N Be N N Be Si N Si N Be N N Be Si N La La O O O O O O B B B B O O O O O O La La La La O O O O O O B B B B O O O O O O La La La La O O O O O O B B B B O O O O O O La La La La O O O O O O B B B B O O O O O O La La La La O O O O O O B B B B O O O O O O La La", "substrate_atoms": 112, "positions_from_the_learned_potential_A": [[-4.04, 5.06, 6.55], [-2.45, 2.17, 6.78], [-2.5, 5.04, 6.77], [-4.07, 2.18, 6.57], [-1.71, 3.61, 7.21], [-4.65, 0.68, 7.19], [-4.62, 3.68, 7.25], [-1.75, 0.73, 7.34], [-2.34, 0.71, 9.03], [-4.11, 3.6, 8.98], [-2.37, 3.6, 9.09], [-4.07, 0.72, 9.06], [-1.73, 5.03, 9.8], [-4.66, 2.16, 9.81], [-4.65, 5.02, 9.82], [-1.77, 2.14, 9.82], [-2.33, 2.15, 11.47], [-4.11, 5.0, 11.47], [-2.33, 5.02, 11.48], [-4.08, 2.17, 11.5], [-1.75, 3.57, 12.29], [-4.67, 0.72, 12.3], [-4.67, 3.59, 12.31], [-1.77, 0.74, 12.31], [-4.11, 3.6, 13.95], [-2.33, 0.72, 13.95], [-2.33, 3.59, 13.97], [-4.08, 0.7, 13.98], [-1.75, 5.04, 14.77], [-4.67, 2.15, 14.79], [-4.67, 5.02, 14.8], [-1.77, 2.13, 14.8], [-2.33, 2.15, 16.44], [-4.11, 5.0, 16.44], [-2.33, 5.02, 16.45], [-4.08, 2.17, 16.47], [-1.75, 3.57, 17.25], [-4.67, 0.72, 17.27], [-4.67, 3.59, 17.28], [-1.77, 0.74, 17.28], [-2.33, 0.73, 18.92], [-4.1, 3.6, 18.92], [-2.32, 3.58, 18.93], [-4.08, 0.71, 18.97], [-1.73, 5.03, 19.68], [-4.69, 2.17, 19.72], [-4.67, 5.01, 19.75], [-1.79, 2.15, 19.76], [-2.32, 2.14, 21.47], [-4.09, 5.02, 21.41], [-2.3, 5.04, 21.33], [-4.07, 2.2, 21.57], [-1.71, 3.61, 22.14], [-4.8, 0.75, 21.9], [-4.73, 3.64, 22.29], [-1.72, 0.69, 22.12], [-8.72, 5.06, 6.55], [-7.12, 2.17, 6.78], [-7.17, 5.04, 6.77], [-8.74, 2.18, 6.57], [-6.38, 3.61, 7.21], [-9.33, 0.68, 7.19], [-9.3, 3.68, 7.25], [-6.42, 0.73, 7.34], [-7.01, 0.71, 9.03], [-8.79, 3.6, 8.98], [-7.04, 3.6, 9.09], [-8.74, 0.72, 9.06], [-6.41, 5.03, 9.8], [-9.33, 2.16, 9.81], [-9.32, 5.02, 9.82], [-6.44, 2.14, 9.82], [-7.01, 2.15, 11.47], [-8.78, 5.0, 11.47], [-7.01, 5.02, 11.48], [-8.75, 2.17, 11.5], [-6.42, 3.57, 12.29], [-9.34, 0.72, 12.3], [-9.34, 3.59, 12.31], [-6.44, 0.74, 12.31], [-8.78, 3.6, 13.95], [-7.01, 0.72, 13.95], [-7.01, 3.59, 13.97], [-8.75, 0.7, 13.98], [-6.42, 5.04, 14.77], [-9.34, 2.15, 14.79], [-9.34, 5.02, 14.8], [-6.44, 2.13, 14.8], [-7.01, 2.15, 16.44], [-8.78, 5.0, 16.44], [-7.01, 5.02, 16.45], [-8.75, 2.17, 16.47], [-6.42, 3.57, 17.25], [-9.34, 0.72, 17.27], [-9.34, 3.59, 17.28], [-6.44, 0.74, 17.28], [-7.0, 0.73, 18.92], [-8.77, 3.59, 18.92], [-7.0, 3.57, 18.92], [-8.75, 0.69, 18.96], [-6.4, 5.03, 19.68], [-0.01, 2.15, 19.73], [-9.34, 5.0, 19.75], [-6.44, 2.14, 19.75], [-6.98, 2.13, 21.44], [-8.76, 4.99, 21.42], [-6.97, 5.02, 21.32], [-8.73, 2.14, 21.45], [-6.42, 3.6, 22.15], [-0.13, 0.72, 21.91], [-0.02, 3.54, 22.21], [-6.39, 0.69, 22.14], [-5.83, 2.2, 44.55], [-1.16, 2.28, 44.55], [-8.14, 2.99, 44.65], [-3.46, 1.48, 44.64], [-0.09, 0.29, 44.0], [-4.77, 4.19, 43.99], [-7.0, 0.29, 43.96], [-2.33, 4.19, 43.95], [-8.23, 0.3, 43.37], [-3.56, 4.17, 43.36], [-3.47, 1.35, 43.28], [-8.14, 3.13, 43.29], [-4.66, 1.35, 42.6], [-9.34, 3.13, 42.6], [-2.31, 1.42, 42.55], [-6.98, 3.06, 42.56], [-3.59, 4.2, 41.96], [-8.25, 0.26, 41.96], [-5.92, 5.13, 41.81], [-1.24, 5.09, 41.81], [-8.35, 2.17, 40.37], [-3.67, 2.31, 40.35], [-1.31, 3.17, 40.17], [-5.98, 1.32, 40.16], [-2.65, 0.19, 39.67], [-7.32, 4.25, 39.67], [-0.29, 0.3, 39.59], [-4.96, 4.23, 39.58], [-1.5, 0.31, 38.95], [-6.17, 4.17, 38.94], [-6.01, 1.3, 38.78], [-1.34, 3.18, 38.79], [-7.22, 1.31, 38.14], [-2.55, 3.11, 38.15], [-4.87, 1.41, 38.06], [-0.19, 3.1, 38.06], [-6.2, 4.16, 37.56], [-1.52, 0.28, 37.56], [-8.51, 5.15, 37.37], [-3.84, 5.06, 37.37], [-1.6, 2.19, 35.94], [-6.27, 2.29, 35.93], [-3.9, 3.18, 35.74], [-8.58, 1.32, 35.74], [-5.25, 0.19, 35.24], [-0.57, 4.25, 35.24], [-2.89, 0.3, 35.16], [-7.56, 4.23, 35.15], [-4.1, 0.31, 34.52], [-8.77, 4.17, 34.52], [-8.61, 1.3, 34.36], [-3.94, 3.18, 34.36], [-0.47, 1.31, 33.72], [-5.15, 3.11, 33.73], [-7.46, 1.41, 33.63], [-2.79, 3.1, 33.64], [-8.8, 4.16, 33.14], [-4.12, 0.28, 33.14], [-1.76, 5.15, 32.94], [-6.43, 5.06, 32.95], [-4.2, 2.19, 31.52], [-8.87, 2.29, 31.5], [-6.5, 3.18, 31.32], [-1.83, 1.32, 31.31], [-7.84, 0.19, 30.82], [-3.17, 4.25, 30.82], [-5.49, 0.3, 30.74], [-0.81, 4.23, 30.73], [-6.69, 0.31, 30.1], [-2.02, 4.17, 30.09], [-1.86, 1.3, 29.93], [-6.53, 3.18, 29.94], [-3.07, 1.31, 29.29], [-7.74, 3.11, 29.3], [-0.71, 1.41, 29.21], [-5.39, 3.1, 29.21], [-2.05, 4.16, 28.7], [-6.71, 0.24, 28.72], [-4.34, 5.17, 28.53], [-9.04, 5.06, 28.51], [-6.78, 2.21, 27.13], [-2.24, 2.29, 27.03], [-8.73, 3.26, 26.21], [-4.49, 1.31, 27.01], [-1.08, 0.23, 26.5], [-5.86, 4.04, 25.83], [-8.08, 0.34, 26.5], [-3.57, 4.21, 26.18], [-9.26, 0.43, 25.81], [-4.61, 4.02, 25.33], [-4.58, 1.26, 25.6], [-0.07, 3.23, 25.03], [-5.82, 1.3, 25.07], [-1.4, 3.11, 25.03], [-3.43, 1.3, 24.93], [-8.8, 3.54, 23.8], [-4.38, 4.01, 23.92], [-9.24, 0.54, 24.45], [-7.06, 5.3, 24.16], [-2.14, 5.28, 24.22]], "relaxed_positions_A": [[-4.04, 5.06, 6.55], [-2.45, 2.17, 6.78], [-2.5, 5.04, 6.77], [-4.07, 2.18, 6.57], [-1.71, 3.61, 7.21], [-4.65, 0.68, 7.19], [-4.62, 3.68, 7.25], [-1.75, 0.73, 7.34], [-2.34, 0.71, 9.03], [-4.11, 3.6, 8.98], [-2.37, 3.6, 9.09], [-4.07, 0.72, 9.06], [-1.73, 5.03, 9.8], [-4.66, 2.16, 9.81], [-4.65, 5.02, 9.82], [-1.77, 2.14, 9.82], [-2.33, 2.15, 11.47], [-4.11, 5.0, 11.47], [-2.33, 5.02, 11.48], [-4.08, 2.17, 11.5], [-1.75, 3.57, 12.29], [-4.67, 0.72, 12.3], [-4.67, 3.59, 12.31], [-1.77, 0.74, 12.31], [-4.11, 3.6, 13.95], [-2.33, 0.72, 13.95], [-2.33, 3.59, 13.97], [-4.08, 0.7, 13.98], [-1.75, 5.04, 14.77], [-4.67, 2.15, 14.79], [-4.67, 5.02, 14.8], [-1.77, 2.13, 14.8], [-2.33, 2.15, 16.44], [-4.11, 5.0, 16.44], [-2.33, 5.02, 16.45], [-4.08, 2.17, 16.47], [-1.75, 3.57, 17.25], [-4.67, 0.72, 17.27], [-4.67, 3.59, 17.28], [-1.77, 0.74, 17.28], [-2.32, 0.74, 18.93], [-4.1, 3.6, 18.93], [-2.32, 3.58, 18.93], [-4.08, 0.71, 18.98], [-1.73, 5.03, 19.69], [-4.69, 2.17, 19.75], [-4.66, 5.01, 19.76], [-1.79, 2.15, 19.78], [-2.31, 2.14, 21.49], [-4.09, 5.02, 21.43], [-2.29, 5.04, 21.33], [-4.07, 2.21, 21.58], [-1.71, 3.62, 22.15], [-4.79, 0.75, 21.93], [-4.73, 3.64, 22.31], [-1.72, 0.69, 22.13], [-8.72, 5.06, 6.55], [-7.12, 2.17, 6.78], [-7.17, 5.04, 6.77], [-8.74, 2.18, 6.57], [-6.38, 3.61, 7.21], [-9.33, 0.68, 7.19], [-9.3, 3.68, 7.25], [-6.42, 0.73, 7.34], [-7.01, 0.71, 9.03], [-8.79, 3.6, 8.98], [-7.04, 3.6, 9.09], [-8.74, 0.72, 9.06], [-6.41, 5.03, 9.8], [-9.33, 2.16, 9.81], [-9.32, 5.02, 9.82], [-6.44, 2.14, 9.82], [-7.01, 2.15, 11.47], [-8.78, 5.0, 11.47], [-7.01, 5.02, 11.48], [-8.75, 2.17, 11.5], [-6.42, 3.57, 12.29], [-9.34, 0.72, 12.3], [-9.34, 3.59, 12.31], [-6.44, 0.74, 12.31], [-8.78, 3.6, 13.95], [-7.01, 0.72, 13.95], [-7.01, 3.59, 13.97], [-8.75, 0.7, 13.98], [-6.42, 5.04, 14.77], [-9.34, 2.15, 14.79], [-9.34, 5.02, 14.8], [-6.44, 2.13, 14.8], [-7.01, 2.15, 16.44], [-8.78, 5.0, 16.44], [-7.01, 5.02, 16.45], [-8.75, 2.17, 16.47], [-6.42, 3.57, 17.25], [-9.34, 0.72, 17.27], [-9.34, 3.59, 17.28], [-6.44, 0.74, 17.28], [-7.0, 0.73, 18.93], [-8.77, 3.59, 18.93], [-7.0, 3.57, 18.93], [-8.75, 0.69, 18.96], [-6.41, 5.02, 19.69], [-0.02, 2.15, 19.75], [-9.34, 5.0, 19.76], [-6.44, 2.15, 19.77], [-6.97, 2.13, 21.47], [-8.75, 4.99, 21.44], [-6.97, 5.03, 21.33], [-8.74, 2.14, 21.46], [-6.42, 3.6, 22.17], [-0.13, 0.72, 21.95], [-0.02, 3.54, 22.23], [-6.39, 0.68, 22.15], [-5.84, 2.2, 44.55], [-1.17, 2.28, 44.55], [-8.15, 2.99, 44.65], [-3.48, 1.48, 44.64], [-0.11, 0.29, 44.0], [-4.78, 4.19, 43.99], [-7.02, 0.29, 43.96], [-2.35, 4.19, 43.95], [-8.25, 0.3, 43.37], [-3.58, 4.17, 43.36], [-3.48, 1.35, 43.28], [-8.16, 3.13, 43.29], [-4.68, 1.35, 42.6], [-9.35, 3.13, 42.6], [-2.33, 1.42, 42.55], [-7.0, 3.06, 42.56], [-3.6, 4.2, 41.96], [-8.27, 0.26, 41.96], [-5.93, 5.13, 41.81], [-1.26, 5.09, 41.81], [-8.36, 2.17, 40.37], [-3.69, 2.31, 40.35], [-1.32, 3.17, 40.17], [-5.99, 1.32, 40.16], [-2.66, 0.19, 39.67], [-7.33, 4.25, 39.67], [-0.31, 0.3, 39.59], [-4.98, 4.23, 39.58], [-1.51, 0.31, 38.95], [-6.19, 4.17, 38.94], [-6.03, 1.3, 38.78], [-1.35, 3.18, 38.79], [-7.23, 1.31, 38.14], [-2.56, 3.11, 38.16], [-4.88, 1.41, 38.06], [-0.21, 3.1, 38.06], [-6.22, 4.16, 37.56], [-1.54, 0.29, 37.57], [-8.52, 5.15, 37.37], [-3.85, 5.06, 37.38], [-1.61, 2.19, 35.94], [-6.28, 2.29, 35.93], [-3.92, 3.19, 35.74], [-8.6, 1.32, 35.74], [-5.26, 0.19, 35.24], [-0.59, 4.25, 35.24], [-2.9, 0.3, 35.16], [-7.57, 4.23, 35.15], [-4.11, 0.31, 34.52], [-8.78, 4.17, 34.52], [-8.62, 1.3, 34.36], [-3.95, 3.18, 34.36], [-0.49, 1.31, 33.72], [-5.16, 3.11, 33.73], [-7.48, 1.41, 33.63], [-2.8, 3.1, 33.64], [-8.81, 4.16, 33.14], [-4.13, 0.29, 33.14], [-1.77, 5.15, 32.94], [-6.44, 5.06, 32.95], [-4.21, 2.19, 31.52], [-8.88, 2.29, 31.5], [-6.51, 3.19, 31.32], [-1.85, 1.32, 31.31], [-7.85, 0.19, 30.82], [-3.18, 4.25, 30.82], [-5.5, 0.3, 30.74], [-0.83, 4.23, 30.73], [-6.71, 0.31, 30.1], [-2.03, 4.17, 30.09], [-1.87, 1.3, 29.93], [-6.55, 3.18, 29.94], [-3.08, 1.31, 29.29], [-7.76, 3.11, 29.31], [-0.73, 1.41, 29.21], [-5.4, 3.1, 29.21], [-2.06, 4.16, 28.71], [-6.72, 0.24, 28.73], [-4.35, 5.17, 28.52], [-9.05, 5.07, 28.51], [-6.79, 2.21, 27.14], [-2.23, 2.28, 27.04], [-8.76, 3.25, 26.25], [-4.49, 1.3, 27.0], [-1.09, 0.23, 26.47], [-5.85, 4.09, 25.91], [-8.09, 0.34, 26.5], [-3.55, 4.2, 26.21], [-9.25, 0.42, 25.79], [-4.61, 4.04, 25.38], [-4.6, 1.26, 25.59], [-0.08, 3.21, 25.06], [-5.84, 1.34, 25.08], [-1.41, 3.06, 25.02], [-3.45, 1.28, 24.9], [-8.8, 3.54, 23.83], [-4.41, 4.05, 23.95], [-9.22, 0.53, 24.43], [-7.05, 5.28, 24.17], [-2.14, 5.26, 24.22]], "largest_force_eV_per_A": 0.026}, "notes_on_the_results": {"warnings": ["Alone, the slab of BeSiN₂ has states deep in its gap, as a face that isn't fully reconstructed does. Its bare levels, the dipole and the work may therefore be far from a real surface's, and so may the line-up where the crystals hardly bond.", "The joined cell has rearranged, moving an atom of O in LaBO₃ by 1.3 Å, and another search could end elsewhere."]}, "run_times": ["structure search with the learned potential PET-MAD and D3 (212 atoms): 628 s on 16 vCPUs (AMD EPYC).", "r²SCAN+rVV10 potentials and edges of a bulk crystal in our DFT code, 2 runs (16 to 20 atoms): 6 to 9 s each on 16 vCPUs (AMD EPYC).", "HSE06 band edges of a bulk crystal in our DFT code, 2 runs (16 to 20 atoms): 7 to 14 s each on 16 vCPUs (AMD EPYC).", "r²SCAN+rVV10 relaxation of a slab in our DFT code, 3 runs (100 to 212 atoms): 48 to 379 s each on 16 vCPUs (AMD EPYC, Intel Xeon).", "r²SCAN+rVV10 single point of a slab in our DFT code, 3 runs (100 to 212 atoms): 25 to 165 s each on 16 vCPUs (AMD EPYC)."]}